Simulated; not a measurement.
{"property": "nucleation of a metal on a surface: a small cluster, flat against heaped", "metal": "Re", "atoms": 4, "substrate": "monolayer MoS₂", "series": ["Re clusters on monolayer MoS₂, by the number of atoms", "Clusters of 4 atoms on monolayer MoS₂, by the metal", "Clusters of 4 Re atoms, by the substrate"], "slab": "It's one free-standing layer. Its cell has 48 atoms.", "method": "Plane-wave PAW DFT in our DFT code, with a dipole correction, a 2×2 k-mesh and 0.03 eV of Gaussian smearing, from which the energies are extrapolated to none. r²SCAN+rVV10 (cutoff 450 eV) chose the structures. PBEsol (420 eV) and rev-vdW-DF2 (420 eV) relaxed those again wherever they give a value, with no wider search. Each of these has its own lattice constant. HSE06+D3(BJ) (420 eV) gives single points on r²SCAN+rVV10's structures. r²SCAN+rVV10 in VASP (600 eV) gives single points on r²SCAN+rVV10's structures, for which two starts of the spins were tried. In our DFT code each final energy had a search for lower electronic states with collinear spins, which doesn't try every magnetic order. There is no spin–orbit, zero-point or thermal term, and no vibrations were calculated. The free atom is in each method's lowest state, which needn't be the real atom's.", "search": "The learned potentials PET-MAD-S v1.6.0 and PET-OMat-S v1.0.0 (with D3) and a third one relaxed 450 random, grown and altered starts, and any that split or came within 4.3 Å of its periodic image was dropped. r²SCAN+rVV10 at 450 eV on a 1×1 k-mesh shifted off Γ began to relax 20 of their low structures, and went on with 5, of which 4 had the full settings. A potential also chose some of the relaxations' steps, but every structure here ends on DFT's own forces (at most 0.06 eV/Å, or 0.08 in the other relaxed methods).", "definitions": "A cluster is heaped if an atom sits on top of others, or stands over 1.2 Å above one and clearly further from the slab, so an upright one counts. Any other is called flat, and can be tilted, puckered or even three-dimensional. Either may be a saddle. One under which a bond of the slab has parted counts apart, as reacted. Reactions, alloying and defects weren't searched for. But for their difference, the energies are of the lower of flat and heaped, and a positive binding is a gain.", "known_errors": "This method missed our own marks against measurements. In r²SCAN+rVV10, dimers' binding on metals had a median error of 47% (0.09 eV; always guessing the measured median gives 34%), too strong in 6 of 14, with the right sign in 10 of 11 changes over 0.1 eV. Lone atoms' binding, nearly all on metals, had a median error of 26% (0.53 eV; always guessing the measured median gives 15%), too strong in 21 of 26, with the right sign in 48 of 62 changes over 0.1 eV. Whether the flat cluster of six is the lower gave the observed wetting in 50 of 59 pairs, and wrongly said 'wets' in 9 and 'does not wet' in 0, while guessing that metals alone are wetted gets 50. No nitride, silica or passivated face was among these. A search of twice the effort from another seed, on 25 random pairs of this sort, ended over 0.1 eV lower for 8 of 129 structures and as much higher for 1 (by at most 1.2 eV, or 11% of that one's binding against free atoms). It found 6 forms that the first hadn't, and missed 3. With a denser mesh (and a metal one layer thicker) or a wider sheet, the binding per atom of 12 clusters of four against free atoms moved by at most 0.09 eV (2%). Heaped less flat moved by at most 0.11 eV (10% of its mean size), but for one case whose new search missed the lowest heap, by 2.0 eV.", "doubts": ["Some of these results are doubtful; see the notes after them."], "energies_eV": {"heaped less flat, for the whole cluster (positive if flat is lower)": {"r²SCAN+rVV10": -1.6, "PBEsol": -1.67, "rev-vdW-DF2": -1.49, "HSE06+D3(BJ)": -1.58, "r²SCAN+rVV10 in VASP": -1.58}, "binding per atom, against lone adatoms": {"r²SCAN+rVV10": 2.71, "PBEsol": 2.88, "rev-vdW-DF2": 2.84, "HSE06+D3(BJ)": 2.45}, "binding of the last atom, against a lone adatom": {"r²SCAN+rVV10": 4.37, "PBEsol": 4.66, "rev-vdW-DF2": 4.39}, "energy per atom over the bulk metal": {"r²SCAN+rVV10": 3.57, "PBEsol": 3.41, "rev-vdW-DF2": 3.38}, "binding per atom, against free atoms": {"r²SCAN+rVV10": 4.39, "PBEsol": 5.37, "rev-vdW-DF2": 4.7, "HSE06+D3(BJ)": 4.02}}, "agreement_on_the_sign": {"heaped less flat, for the whole cluster (positive if flat is lower)": "all 4 methods agree", "binding per atom, against lone adatoms": "all 4 methods agree"}, "reacted_over_the_lowest_intact_in_r²SCAN+rVV10_eV": -0.95, "structures_in_r²SCAN+rVV10": {"surface_cell_ang": [[12.69, 0.0], [6.34, 10.99]], "flat": {"shape": "planar", "raised_atoms": 0, "distances_between_neighbours_ang": [2.26, 2.33, 2.33, 2.69], "each_atom's_nearest_in_the_slab_ang": ["S 2.36", "S 2.19, S 2.35", "S 2.18, S 2.35", "S 2.37"], "heights_over_the_clean_slab's_highest_atom_but_H_ang": [2.12, 1.37, 1.37, 2.12], "largest_move_of_a_slab_atom_but_H_ang": 0.26, "bader_charge_e": 1.38, "atoms'_Hirshfeld_moments_muB": [0.4, 0.3, 0.3, 0.5], "moment_of_the_cell_muB": 2.0, "highest_filled_and_lowest_empty_level_on_the_mesh_from_the_vacuum_eV": [-4.56, -4.28], "binding_within_the_cluster_lifted_off_and_frozen_eV": 10.77, "binding_of_that_frozen_cluster_to_the_slab_eV": 5.21, "distance_to_its_periodic_image_ang": 9.6, "atoms_from_its_middle_ang": ["Re 0.39 -1.53 0.37", "Re -1.62 -0.61 -0.37", "Re -0.28 1.71 -0.38", "Re 1.51 0.43 0.38"], "nearest_slab_atoms_ang": ["S -0.47 0.27 -2.00", "S 1.11 3.05 -1.71", "S -2.09 -2.49 -1.71", "S 1.08 -2.42 -1.70", "S 2.64 0.28 -1.70", "S -2.05 3.01 -1.71", "S -3.63 0.27 -1.71", "Mo -0.49 2.17 -3.41", "Mo -2.13 -0.66 -3.41"]}, "heaped": {"shape": "three-dimensional", "raised_atoms": 1, "distances_between_neighbours_ang": [2.36, 2.37, 2.37, 2.79, 2.79, 2.8], "each_atom's_nearest_in_the_slab_ang": ["S 3.26", "S 2.22, S 2.33, S 2.33", "S 2.22, S 2.33, S 2.33", "S 2.22, S 2.33, S 2.33"], "heights_over_the_clean_slab's_highest_atom_but_H_ang": [3.05, 1.32, 1.32, 1.32], "largest_move_of_a_slab_atom_but_H_ang": 0.21, "bader_charge_e": 1.53, "atoms'_Hirshfeld_moments_muB": [0.0, 0.0, 0.0, 0.0], "moment_of_the_cell_muB": 0.0, "highest_filled_and_lowest_empty_level_on_the_mesh_from_the_vacuum_eV": [-4.33, -3.94], "binding_within_the_cluster_lifted_off_and_frozen_eV": 9.87, "binding_of_that_frozen_cluster_to_the_slab_eV": 7.71, "distance_to_its_periodic_image_ang": 9.9, "atoms_from_its_middle_ang": ["Re 0.00 0.00 1.30", "Re -1.40 -0.81 -0.43", "Re 0.00 1.61 -0.43", "Re 1.40 -0.81 -0.43"], "nearest_slab_atoms_ang": ["S 0.00 0.00 -1.96", "S 1.61 -2.75 -1.69", "S -1.58 2.77 -1.69", "S 3.19 -0.02 -1.69", "S 1.58 2.77 -1.69", "S -3.19 -0.02 -1.69", "S -1.61 -2.75 -1.69", "Mo 0.00 1.89 -3.41", "Mo 1.64 -0.95 -3.41", "Mo -1.64 -0.95 -3.41"]}, "reacted": {"shape": "three-dimensional", "distances_between_neighbours_ang": [2.24, 2.33, 2.35, 2.48, 2.7], "each_atom's_nearest_in_the_slab_ang": ["S 2.43, S 2.51", "Mo 2.67, S 2.67, Mo 2.68, S 2.82, Mo 3.01, S 3.04", "S 2.29, S 2.47", "S 2.37, S 2.38, S 2.41"], "heights_over_the_clean_slab's_highest_atom_but_H_ang": [2.08, 0.34, 1.85, 1.38], "slab_bonds_parted": {"Mo–S": 3}, "largest_move_of_a_slab_atom_but_H_ang": 3.38, "bader_charge_e": 1.81, "atoms'_Hirshfeld_moments_muB": [0.3, 0.6, 0.3, -0.1], "moment_of_the_cell_muB": 2.0, "highest_filled_and_lowest_empty_level_on_the_mesh_from_the_vacuum_eV": [-4.47, -4.19], "distance_to_its_periodic_image_ang": 9.5, "atoms_from_its_middle_ang": ["Re 1.49 0.66 0.67", "Re -0.07 0.90 -1.07", "Re 0.39 -1.29 0.44", "Re -1.81 -0.26 -0.03"], "nearest_slab_atoms_ang": ["S 1.16 -2.13 -1.55", "S -2.04 -2.13 -1.47", "S -0.64 0.37 1.95", "S -3.59 0.59 -1.42", "S 2.70 0.61 -1.44", "Mo -0.41 2.45 -3.21", "S 1.11 3.25 -1.51", "Mo 1.18 -0.29 -3.13", "Mo -2.00 -0.30 -3.06", "S -1.95 3.24 -1.54"]}}, "states_in_HSE06+D3(BJ)": {"flat": {"moment_of_the_cell_muB": 0.0, "highest_filled_and_lowest_empty_level_on_the_mesh_from_the_vacuum_eV": [-4.67, -3.94]}, "heaped": {"moment_of_the_cell_muB": 0.0, "highest_filled_and_lowest_empty_level_on_the_mesh_from_the_vacuum_eV": [-4.46, -3.66]}, "clean slab": {"band_edges_from_the_vacuum_on_a_3x3_mesh_through_Gamma_eV": [-6.38, -4.23]}, "D3's_part_of_heaped_less_flat_which_can_jump_with_coordination_eV": 0.24}, "lone_adatom": {"binding_against_the_free_atom_eV": {"r²SCAN+rVV10": 1.69, "PBEsol": 2.49, "rev-vdW-DF2": 1.86, "HSE06+D3(BJ)": 1.57}, "in_r²SCAN+rVV10": {"each_atom's_nearest_in_the_slab_ang": ["S 2.21, S 2.21, S 2.21"], "heights_over_the_clean_slab's_highest_atom_but_H_ang": [1.24], "largest_move_of_a_slab_atom_but_H_ang": 0.08, "bader_charge_e": 0.66, "atoms'_Hirshfeld_moments_muB": [1.7], "moment_of_the_cell_muB": 3.0, "highest_filled_and_lowest_empty_level_on_the_mesh_from_the_vacuum_eV": [-5.04, -4.4]}}, "free_atom's_unpaired_electrons": {"r²SCAN+rVV10": 5.0, "PBEsol": 5.0, "rev-vdW-DF2": 5.0, "HSE06+D3(BJ)": 5.0}, "bulk_metal_cohesive_energy_eV": {"r²SCAN+rVV10": 7.96, "PBEsol": 8.79, "rev-vdW-DF2": 8.08}, "clean_slab_in_r²SCAN+rVV10": {"band_edges_from_the_vacuum_on_a_3x3_mesh_through_Gamma_eV": [-6.16, -4.39]}, "other_runs": "Those of the lone adatom, the clean slab and the other references are in this pair's record of two atoms, and each smaller cluster's in its own.", "notes_on_the_results": {"doubts": ["The lone adatom is only metastable. A separate search found one that stretches or opens a bond of the surface, and is more strongly bound by 1.68 eV in PBEsol (40% of its binding), 1.81 eV in rev-vdW-DF2 (49% of its binding) and 1.70 eV in r²SCAN+rVV10 (50% of its binding).", "With 2 Re, a flat structure that was about 0.7 eV lower on the rough settings didn't keep that form as it was relaxed further. So the flat one that is left lies high, and the energies that would rest on it are left out.", "With 2, 3 and 4 Re a reacted structure lies lower in r²SCAN+rVV10, so the intact ones that the energies use are only metastable.", "The program questioned the state or energy of the flat cluster in rev-vdW-DF2 (unconfirmed_state) and the flat cluster in HSE06+D3(BJ) (dispersion_reference_change)."]}, "run_times": ["relaxations with a learned potential, and not DFT, 5 runs (52 atoms): 1 to 10 s each on one shared H100.", "search for a cluster's structures on the learned potential PET-MAD-S v1.6.0 (52 atoms): 173 s on 8 vCPUs (Intel Xeon).", "search for a cluster's structures on the learned potential PET-OMat-S v1.0.0 (52 atoms): 157 s on 8 vCPUs (Intel Xeon).", "r²SCAN+rVV10 points of a first look at a cluster, in our DFT code, 11 runs (52 atoms): 156 to 798 s each on 8 vCPUs (AMD EPYC, AMD EPYC 9755, Intel Xeon).", "r²SCAN+rVV10 points of a first look at a cluster (first steps chosen on PET-MAD-S v1.6.0, corrected to them), in our DFT code, 6 runs (52 atoms): 243 to 565 s each on 8 vCPUs (AMD EPYC 9755, Intel Xeon).", "r²SCAN+rVV10 points of a first look at a cluster (first steps chosen on PET-OMat-S v1.0.0, corrected to them), in our DFT code, 3 runs (52 atoms): 278 to 385 s each on 8 vCPUs (AMD EPYC 9755, Intel Xeon).", "r²SCAN+rVV10 points that relax a cluster, in our DFT code, 2 runs (52 atoms): 434 to 699 s each on 8 vCPUs (AMD EPYC 9755).", "r²SCAN+rVV10 points that relax a cluster (first steps chosen on PET-MAD-S v1.6.0, corrected to them), in our DFT code, 2 runs (52 atoms): 96 to 239 s each on 8 vCPUs (AMD EPYC 9755).", "r²SCAN+rVV10 points that relax a cluster (first steps chosen on PET-OMat-S v1.0.0, corrected to them), in our DFT code (52 atoms): 236 s on 8 vCPUs (Intel Xeon).", "r²SCAN+rVV10 points that relax a cluster, with the search for lower states, in our DFT code, 2 runs (52 atoms): 724 to 862 s each on 16 vCPUs (Intel Xeon, Intel Xeon 6975P-C).", "r²SCAN+rVV10 points that relax a cluster, with the search for lower states (first steps chosen on PET-OMat-S v1.0.0, corrected to them), in our DFT code (52 atoms): 469 s on 16 vCPUs (Intel Xeon).", "r²SCAN+rVV10 points that relax a cluster, with the search for lower states (first steps chosen on PET-MAD-S v1.6.0, corrected to them), in our DFT code (52 atoms): 330 s on 16 vCPUs (Intel Xeon).", "PBEsol points that relax a cluster, with the search for lower states, in our DFT code (52 atoms): 371 s on 16 vCPUs (AMD EPYC).", "rev-vdW-DF2 points that relax a cluster, with the search for lower states, in our DFT code (52 atoms): 1,098 s on 16 vCPUs (Intel Xeon).", "HSE06+D3(BJ) single point of a cluster on its slab, with the search for lower states, in our DFT code, 2 runs (52 atoms): 1,918 to 2,249 s each on 32 vCPUs (AMD EPYC, AMD EPYC 9755).", "r²SCAN+rVV10 single points of a cluster lifted off its slab, with the search for lower states, in our DFT code, 2 runs (4 atoms): 205 to 609 s each on 8 vCPUs (AMD EPYC 9755).", "PBEsol points that relax a cluster, with the search for lower states (first steps chosen on PET-OMat-S v1.0.0, corrected to them), in our DFT code (52 atoms): 154 s on 16 vCPUs (Intel Xeon).", "rev-vdW-DF2 points that relax a cluster, with the search for lower states (first steps chosen on PET-OMat-S v1.0.0, corrected to them), in our DFT code (52 atoms): 140 s on 16 vCPUs (Intel Xeon 6975P-C)."]}